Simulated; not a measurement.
{"property": "how strain changes a point defect's energies", "host": "silicon", "formula": "Si", "defect": "As on a site of Si paired with B on a site of Si", "symbol": "As_Si–B_Si", "method": "Plane-wave PAW DFT, in a supercell of 256 sites with one k-point away from Γ, Gaussian smearing of 0.01 eV and no symmetry, at 0 K and without vibrations, dispersion or spin–orbit coupling. Each charge starts from its own lowest site, structure and spin, which a search of many sites, rebonded shapes and random moves had found in r²SCAN and HSE06, without strain and with an older build. HSE06 relaxed the atoms to 0.005 eV/Å without strain, and to 0.01 at each strain of the series. DD-r²SCAN and r²SCAN each moved the atoms again, without strain. Each method has its own lattice and elastic constants, and its cutoff's middle is 390 eV in HSE06, 450 eV in DD-r²SCAN and 450 eV in r²SCAN. DD-r²SCAN is a dielectric-dependent global hybrid on r²SCAN, whose 8.5% of exact exchange is the inverse of r²SCAN's optical permittivity. G₀W₀ gives only the slope of the host's gap, on r²SCAN's orbitals and lattice and among 6×6×6 k-points, and warned that its gap or screening isn't converged. Each relaxed cell was searched for lower electronic states. A strained one starts from the unstrained structure and magnetic order, so another form may come lower under strain. Dipoles come from the stress less the perfect supercell's, averaged over the defect's own symmetry.", "known_error": "Against measurements, and as a share of their mean size, HSE06 missed the volumes of 12 dopants in Si, Ge, GaAs and diamond by 20% on average, the pressure shifts of 16 levels in Si, Ge, GaAs and InP by 19%, and the traceless dipoles of 6 defects in Si and diamond by 26%, with every clear sign right. Most of those levels' shifts are largely the band's own. No other host was checked, and so no oxide or nitride.", "definitions": "Strain and stress are positive in tension. The conventional cell's a lies along x and its b in the plane of x and y, and tensors are listed as xx, yy, zz, yz, xz and xy. The elastic dipole is minus the formation energy's slope in the strain, with the atoms' chemical potentials fixed. The relaxation volume is that energy's slope in the pressure, where 1 Å³ is 6.24 meV/GPa. It's the crystal's change of volume at a fixed number of sites. An atom's listed neighbours are only its nearest, and may leave out bonds that are over about a tenth longer. Under biaxial strain the crystal is a film on the named plane with a free face, and under uniaxial stress a bar along the named direction with free sides, both by linear elasticity. Slopes are for the printed orientation under each equivalent plane or direction. The series takes at each sign the one that lowers the energy most, as if the defect could turn.", "notes": [], "host_crystal": {"space_group": "Fd-3m", "a_b_c_Å": {"HSE06": [5.439, 5.439, 5.439], "DD-r²SCAN": [5.438, 5.438, 5.438], "r²SCAN": [5.444, 5.444, 5.444]}, "volume_per_atom_Å3": {"HSE06": 20.11, "DD-r²SCAN": 20.1, "r²SCAN": 20.17}, "bulk_modulus_GPa": {"HSE06": 98, "DD-r²SCAN": 99, "r²SCAN": 97}, "elastic_constants_in_HSE06_GPa": {"C11": 169, "C12": 63, "C44": 81}, "band_gap_eV": {"HSE06": 1.14, "DD-r²SCAN": 1.13, "r²SCAN": 0.77}, "gap_under_pressure_meV_per_GPa": {"HSE06": -17.8, "DD-r²SCAN": -17.0, "r²SCAN": -17.7, "G₀W₀": -15.4}}, "states": [{"charge": 0, "net_spin_μB": 0, "structure_in_HSE06": {"point_group_within_0.04_Å": "3m", "in_words": "One B has 3 Si at 2.09 Å and 1 As at 2.17 Å, and lies on a site of Si, which in the perfect crystal has 4 neighbours at a mean 2.35 Å. One As has 1 B at 2.17 Å and 3 Si at 2.43 Å, and lies 0.22 Å from a site of Si, which in the perfect crystal has 4 neighbours at a mean 2.35 Å.", "nearest_atoms_Å": ["B -0.63 0.63 -0.63", "As 0.63 -0.63 0.63", "Si -1.82 1.82 0.61", "Si -1.82 -0.60 -1.82", "Si 0.61 1.82 -1.82", "Si 2.10 -2.10 -0.63", "Si -0.63 -2.10 2.10", "Si 2.10 0.63 2.10"]}, "Bader_charges_and_volumes_in_HSE06": "B -1.16 e and 16.2 Å³; As -0.95 e and 26.4 Å³", "elastic_dipole_eV": {"HSE06": [-9.5, -9.5, -9.5, -0.2, 0.2, -0.2], "DD-r²SCAN": [-9.4, -9.4, -9.4, -0.3, 0.3, -0.3], "r²SCAN": [-9.2, -9.2, -9.2, -0.3, 0.3, -0.3]}, "relaxation_volume_Å3": {"HSE06": -15.6, "DD-r²SCAN": -15.3, "r²SCAN": -15.2}, "slopes_of_the_formation_energy": {"meV_per_%_of_biaxial_strain": {"(0 0 1), (0 1 0), (1 0 0)": {"HSE06": 120, "DD-r²SCAN": 119, "r²SCAN": 116}}, "meV_per_%_of_strain_under_uniaxial_stress": {"[1 1 0], [1 0 -1], [0 1 1]": {"HSE06": 59, "DD-r²SCAN": 59, "r²SCAN": 57}, "[1 -1 0], [1 0 1], [0 1 -1]": {"HSE06": 53, "DD-r²SCAN": 53, "r²SCAN": 52}}}}], "agreement_of_the_methods": "Each of the defect's volumes and slopes has 3 methods. Of the 4 that aren't close to zero, they agree on every sign, and their range is a median 3% of the largest size.", "series_in_HSE06": {"hydrostatic_pressure": {"volume_change_%": [-1.5, 0.0, 1.5], "pressure_GPa": [1.52, 0.0, -1.42], "band_gap_eV": [1.109, 1.136, 1.162], "charge_0": {"change_in_formation_energy_meV": [-146, 0, 140], "mean_distance_from_B_to_its_3_nearest_Si_Å": [2.075, 2.087, 2.099], "mean_distance_from_As_to_its_1_nearest_B_Å": [2.152, 2.169, 2.187]}}, "biaxial_strain_on_(0 0 1)_unless_another_is_named": {"strain_%": [-2.0, -1.0, 0.0, 1.0, 2.0], "stress_GPa": [-3.92, -1.9, 0.0, 1.8, 3.49], "volume_change_per_unit_strain": 1.26, "band_gap_eV": [0.89, 1.015, 1.136, 0.965, 0.799], "charge_0": {"change_in_formation_energy_meV": [-248, -122, 0, 118, 231], "mean_distance_from_B_to_its_3_nearest_Si_Å": [2.067, 2.077, 2.087, 2.097, 2.107], "mean_distance_from_As_to_its_1_nearest_B_Å": [2.141, 2.155, 2.169, 2.186, 2.2]}}, "uniaxial_stress_along_[1 1 0]_unless_another_is_named": {"strain_%": [-1.0, 0.0, 1.0], "stress_GPa": [-1.76, 0.0, 1.7], "volume_change_per_unit_strain": 0.59, "band_gap_eV": [1.027, 1.136, 1.048], "charge_0": {"direction": ["[1 1 0]", null, "[1 -1 0]"], "change_in_formation_energy_meV": [-59, 0, 53], "mean_distance_from_B_to_its_3_nearest_Si_Å": [2.081, 2.087, 2.09], "mean_distance_from_As_to_its_1_nearest_B_Å": [2.169, 2.169, 2.184]}}}, "run_times": ["HSE06 relaxation and search for lower states of the perfect supercell, in the DFT code (256 atoms): 30 s on one H200.", "HSE06 relaxation and search for lower states, in the DFT code (256 atoms): 51 s on one H200.", "HSE06 relaxations and searches for lower states under strain of the perfect supercell, in the DFT code, 2 runs (256 atoms): 59 to 105 s each on one H100.", "HSE06 relaxations and searches for lower states under strain of the perfect supercell, in the DFT code, 2 runs (256 atoms): 61 to 65 s each on one H200.", "HSE06 relaxations and searches for lower states under strain, in the DFT code (256 atoms): 264 s on one H200.", "DD-r²SCAN relaxation and search for lower states of the perfect supercell, in the DFT code (256 atoms): 47 s on one H200.", "DD-r²SCAN relaxation and search for lower states, in the DFT code (256 atoms): 65 s on one H200.", "r²SCAN relaxation and search for lower states of the perfect supercell, in the DFT code (256 atoms): 158 s on 16 vCPUs (AMD EPYC).", "r²SCAN relaxation and search for lower states, in the DFT code (256 atoms): 223 s on 16 vCPUs (AMD EPYC)."]}